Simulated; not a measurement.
{"series": "Thermal ALD from Ru(EtCp)2 and H2O", "what_changes": "the film or its face", "about": "These values are gathered from the members' own records, and the series may have further members that aren't given here. A pair of members is compared in the methods that have both. The methods disagree on it if two put it in opposite orders, each by more than any stated margin, and it's otherwise too close to tell if one is within that margin. Signs are counted likewise. A percentage is null where the mean size is within the margin. Agreement between methods doesn't show that they're right.", "quantities": [{"quantity": "the lowest temperature at which the film grows, limited or not, in K", "methods_and_checks": ["Our own mean-field simulations of thermal ALD on one face of the film, every 25 °C from 50 to 650 °C, with rate constants from plane-wave DFT: rev-vdW-DF2's structures and vibrations, and each functional's single points. Doses are 10 Pa of the precursor for 2 s and 100 Pa of each co-reactant for 10 s. optB88-vdW is close kin to rev-vdW-DF2, and RPBE has no dispersion, which can give a molecule a false barrier to landing. The model has only the film's own surface and buries free carbon only where a quantity says so, so it can miss the decomposition that ends a real window. It assumes that by-products never return, so that an uphill cycle can run, that a dose of Si or B limits itself, and that just one layer of a compound film can react in a cycle, and mixes freely. It also assumes that H and a co-reactant's own species don't crowd the precursor's, though in DFT's layers they do. Many windows rest on that, so a note gives rev-vdW-DF2's value with shared crowding where it differs. Each cycle has its own list of steps, whose choice can change a carbon-bearing precursor's growth hundreds of times, and decide whether there is any. A full layer can jam, since a step's products need their whole size in it, which can give a false lack of growth. Growth can be very sensitive to those sizes: making one residue 7% smaller cut one cycle's a hundredfold, and giving fragments that differ only in H their own sizes, in place of one, moved some onsets by over 200 K, in several functionals alike. Growth counts as the film's where it's near its composition, the precursor doesn't go on depositing with its residues, and no one foreign solid stays favoured, with over one atom a nm² of its foreign elements on the face, through all the doses (in unlimited growth, the precursor's) of the last cycle, or of most of the last ones where they swing. One usually is after some dose, so a real film may be impure. Growth doesn't count as self-limited where a longer dose of the precursor, or of a co-reactant with Al or Zn, was found to raise the deposit steeply, to several layers. All four functionals put every checked deposition from a halide, a carbonyl or RuO4 too far uphill, by about half of its enthalpy's mean size, so a lack of growth, or etching, may be false even where they agree. This model missed our pass mark against published processes (70% of each outcome right, and temperatures within 50 K, better than guessing their median and 75% in order). So did an earlier version, whose cases guided its changes. It ran at its own doses, on flat faces, and is fitted to no case, but wasn't built blind to any. Growth counted, self-limited or not, at any temperature that the paper tried, unless one foreign solid stayed favoured. The figures are rev-vdW-DF2's. Its new cases are too few for a pass. Of 6 processes that grew the metal, it grew it in 3, but all of those are just old cases with one more dose. In 6 that grew an oxide or a nitride, it grew no metal, but nothing else either. For 7 precursors, its temperatures of decomposition were a mean 219 K from the published ones (42% of the absolute temperature; +162 K with its sign), or 120 K (23%; +40 K) if their carbon can become graphite, against 85 K for guessing their median. Many of the published ones are only upper bounds, and one is disputed. On the old cases, which are no test of the changes, it grew the metal in 19 of the 24 that did (RPBE in 4, and rev-vdW-DF2 in 2 if every adsorbate crowds every other), and wrongly in 3 of the 11 that didn't. It was off by 78 K (16%; +58 K) in 18 lowest reported temperatures of growth, against 47 K for guessing, and by 267 K (50%; +255 K) in 8 of decomposition, or 126 K (24%; +37 K) with graphite, against 86 K. Temperatures outside 50 to 650 °C count as those ends, and without graphite 9 of the 15 precursors didn't decompose below 650 °C. Most of the processes that grew the metal burn the ligands of Ru, Rh or Ir, and none confirms the model's growth from a chloride, or of a silicide or an aluminide. The model also missed our pass mark on published processes for Co, Cu, Ni, Pt, W and four nitrides, with no silicide or aluminide among them. They were listed beforehand, but the model was then changed after runs on closely related cycles, and a few weren't calculated. In rev-vdW-DF2 it grew the metal in 13 of 15 that did (7 if every adsorbate crowds every other, and 4 in RPBE), though two of those were only a Cu precursor's own decomposition. The count stayed at 13 until more of nitrogen's steps were added, which made it 14, but that came after these results had been seen, so the gain is no test. It grew the metal in just 2 of 12 more that had been set aside as poorer tests. It grew a conducting nitride in 2 of 10 that did, and only from 450 °C. Of 28 that gave an oxide, another nitride or nothing, it wrongly grew the conductor in 11 (4 with that crowding), and nothing in 14. With O₂ or O₃ as the only co-reactant, all 12 processes of Co, Cu, Ni and W really gave oxides, but it gave the metal in 7. It was off by a mean 122 K (23% of the absolute temperature; +89 K with its sign) in 11 lowest reported temperatures of growth, most of all on the nitrides, against 79 K for guessing their median. In 11 temperatures of decomposition, many only bounds and none on Cu or Ni, it was off by 264 K (51%; +264 K), or 135 K (26%; +84 K) with graphite, against 66 K. Those figures count as 650 °C the 2 that didn't grow below that, and the 7 that didn't decompose (1 with graphite)."], "members": [{"member": "Ru(0001)", "note": "None up to 923 K in RPBE. With shared crowding, none. The cycles already deposit from 573 K in rev-vdW-DF2 (solid C), 598 K in r²SCAN+rVV10 (solid C) and 548 K in optB88-vdW (solid C), and only the favouring of that solid keeps this from counting. How much of it would form wasn't calculated. At 375 °C rev-vdW-DF2 favours solid C after Ru(EtCp)2, by 0.64 eV an atom; and RuO2 after H2O, by 0.20 eV an atom. The model keeps such atoms on top, for another dose to remove, so a real film may be less pure, or that solid. The precursor's carbon has no sink in the model's main runs, so any that stays shuts the face, and limits the growth by assumption. A lack of deposition by the precursor alone, or a window's upper end, is therefore no sign that it's stable. In the other limit, if its carbon can also become graphite with no barrier, which may be too easy, the precursor alone first goes on depositing at 250 °C in rev-vdW-DF2. Only bare C atoms and chains become graphite, so any other fragments can jam the face, and delay that by over 100 K. At 300 °C in r²SCAN+rVV10 the cycles don't settle, but swing, and their mean is given. Such swings need the model's uniform layer, and may not be real.", "rev-vdW-DF2": 598.0, "r²SCAN+rVV10": 623.0, "optB88-vdW": 598.0}, {"member": "Ru(10-11)", "note": "None up to 923 K in RPBE. With shared crowding, none. At 325 °C rev-vdW-DF2 favours solid C after Ru(EtCp)2, by 0.44 eV an atom; and RuO2 after H2O, by 0.05 eV an atom. The model keeps such atoms on top, for another dose to remove, so a real film may be less pure, or that solid. The precursor's carbon has no sink in the model's main runs, so any that stays shuts the face, and limits the growth by assumption. A lack of deposition by the precursor alone, or a window's upper end, is therefore no sign that it's stable. In the other limit, if its carbon can also become graphite with no barrier, which may be too easy, the precursor alone first goes on depositing at 325 °C in rev-vdW-DF2. Only bare C atoms and chains become graphite, so any other fragments can jam the face, and delay that by over 100 K. At 275 °C in rev-vdW-DF2 the cycles don't settle, but swing, and their mean is given. Such swings need the model's uniform layer, and may not be real.", "rev-vdW-DF2": 523.0, "r²SCAN+rVV10": 573.0, "optB88-vdW": 498.0}, {"member": "Ru(10-15)", "note": "With shared crowding, none. At 325 °C rev-vdW-DF2 favours solid RuO2 after H2O, by 0.15 eV an atom. The model keeps such atoms on top, for another dose to remove, so a real film may be less pure, or that solid. In the model all sites are alike, and each fragment and top has the best place that was found, so on this face every site can act as the step's edge, and the terraces have no paths of their own. As the precursor lands, a ligand already lets go of much of its hold on the metal, so its binding includes that, and its first barriers aren't those of the whole molecule. Whether a search finds such a form is partly chance, and can make similar precursors' binding differ by over 2 eV. The precursor's carbon has no sink in the model's main runs, so any that stays shuts the face, and limits the growth by assumption. A lack of deposition by the precursor alone, or a window's upper end, is therefore no sign that it's stable. In the other limit, if its carbon can also become graphite with no barrier, which may be too easy, the precursor alone first goes on depositing at 300 °C in rev-vdW-DF2. Only bare C atoms and chains become graphite, so any other fragments can jam the face, and delay that by over 100 K.", "rev-vdW-DF2": 498.0, "r²SCAN+rVV10": 548.0, "optB88-vdW": 498.0, "RPBE": 673.0}], "agreement": {"margin": 25.0, "all methods but RPBE": {"on_each_member's_sign": {"agree": 3, "disagree": 0}, "on_each_pair's_order": {"agree": 2, "disagree": 0, "too_close_to_tell": 1}}, "all methods": {"on_each_member's_sign": {"agree": 3, "disagree": 0}, "on_each_pair's_order": {"agree": 2, "disagree": 0, "too_close_to_tell": 1}}, "r²SCAN+rVV10 against rev-vdW-DF2": {"on_each_member's_sign": {"agree": 3, "disagree": 0}, "on_each_pair's_order": {"agree": 2, "disagree": 0, "too_close_to_tell": 1}, "mean_difference": 41.7, "mean_absolute_difference_as_percent_of_the_mean_size": 7.7, "mean_absolute_difference_in_changes_between_members_as_percent_of_their_mean_size": 25.0}, "optB88-vdW against rev-vdW-DF2": {"on_each_member's_sign": {"agree": 3, "disagree": 0}, "on_each_pair's_order": {"agree": 2, "disagree": 0, "too_close_to_tell": 1}, "mean_difference": -8.33, "mean_absolute_difference_as_percent_of_the_mean_size": 1.5, "mean_absolute_difference_in_changes_between_members_as_percent_of_their_mean_size": 25.0}}}, {"quantity": "the lowest temperature at which one dose of the precursor by itself leaves a C atom a nm² in broken ligands, in K", "methods_and_checks": ["Our own mean-field simulations of thermal ALD on one face of the film, every 25 °C from 50 to 650 °C, with rate constants from plane-wave DFT: rev-vdW-DF2's structures and vibrations, and each functional's single points. Doses are 10 Pa of the precursor for 2 s and 100 Pa of each co-reactant for 10 s. optB88-vdW is close kin to rev-vdW-DF2, and RPBE has no dispersion, which can give a molecule a false barrier to landing. The model has only the film's own surface and buries free carbon only where a quantity says so, so it can miss the decomposition that ends a real window. It assumes that by-products never return, so that an uphill cycle can run, that a dose of Si or B limits itself, and that just one layer of a compound film can react in a cycle, and mixes freely. It also assumes that H and a co-reactant's own species don't crowd the precursor's, though in DFT's layers they do. Many windows rest on that, so a note gives rev-vdW-DF2's value with shared crowding where it differs. Each cycle has its own list of steps, whose choice can change a carbon-bearing precursor's growth hundreds of times, and decide whether there is any. A full layer can jam, since a step's products need their whole size in it, which can give a false lack of growth. Growth can be very sensitive to those sizes: making one residue 7% smaller cut one cycle's a hundredfold, and giving fragments that differ only in H their own sizes, in place of one, moved some onsets by over 200 K, in several functionals alike. Growth counts as the film's where it's near its composition, the precursor doesn't go on depositing with its residues, and no one foreign solid stays favoured, with over one atom a nm² of its foreign elements on the face, through all the doses (in unlimited growth, the precursor's) of the last cycle, or of most of the last ones where they swing. One usually is after some dose, so a real film may be impure. Growth doesn't count as self-limited where a longer dose of the precursor, or of a co-reactant with Al or Zn, was found to raise the deposit steeply, to several layers. All four functionals put every checked deposition from a halide, a carbonyl or RuO4 too far uphill, by about half of its enthalpy's mean size, so a lack of growth, or etching, may be false even where they agree. This model missed our pass mark against published processes (70% of each outcome right, and temperatures within 50 K, better than guessing their median and 75% in order). So did an earlier version, whose cases guided its changes. It ran at its own doses, on flat faces, and is fitted to no case, but wasn't built blind to any. Growth counted, self-limited or not, at any temperature that the paper tried, unless one foreign solid stayed favoured. The figures are rev-vdW-DF2's. Its new cases are too few for a pass. Of 6 processes that grew the metal, it grew it in 3, but all of those are just old cases with one more dose. In 6 that grew an oxide or a nitride, it grew no metal, but nothing else either. For 7 precursors, its temperatures of decomposition were a mean 219 K from the published ones (42% of the absolute temperature; +162 K with its sign), or 120 K (23%; +40 K) if their carbon can become graphite, against 85 K for guessing their median. Many of the published ones are only upper bounds, and one is disputed. On the old cases, which are no test of the changes, it grew the metal in 19 of the 24 that did (RPBE in 4, and rev-vdW-DF2 in 2 if every adsorbate crowds every other), and wrongly in 3 of the 11 that didn't. It was off by 78 K (16%; +58 K) in 18 lowest reported temperatures of growth, against 47 K for guessing, and by 267 K (50%; +255 K) in 8 of decomposition, or 126 K (24%; +37 K) with graphite, against 86 K. Temperatures outside 50 to 650 °C count as those ends, and without graphite 9 of the 15 precursors didn't decompose below 650 °C. Most of the processes that grew the metal burn the ligands of Ru, Rh or Ir, and none confirms the model's growth from a chloride, or of a silicide or an aluminide. The model also missed our pass mark on published processes for Co, Cu, Ni, Pt, W and four nitrides, with no silicide or aluminide among them. They were listed beforehand, but the model was then changed after runs on closely related cycles, and a few weren't calculated. In rev-vdW-DF2 it grew the metal in 13 of 15 that did (7 if every adsorbate crowds every other, and 4 in RPBE), though two of those were only a Cu precursor's own decomposition. The count stayed at 13 until more of nitrogen's steps were added, which made it 14, but that came after these results had been seen, so the gain is no test. It grew the metal in just 2 of 12 more that had been set aside as poorer tests. It grew a conducting nitride in 2 of 10 that did, and only from 450 °C. Of 28 that gave an oxide, another nitride or nothing, it wrongly grew the conductor in 11 (4 with that crowding), and nothing in 14. With O₂ or O₃ as the only co-reactant, all 12 processes of Co, Cu, Ni and W really gave oxides, but it gave the metal in 7. It was off by a mean 122 K (23% of the absolute temperature; +89 K with its sign) in 11 lowest reported temperatures of growth, most of all on the nitrides, against 79 K for guessing their median. In 11 temperatures of decomposition, many only bounds and none on Cu or Ni, it was off by 264 K (51%; +264 K), or 135 K (26%; +84 K) with graphite, against 66 K. Those figures count as 650 °C the 2 that didn't grow below that, and the 7 that didn't decompose (1 with graphite)."], "members": [{"member": "Ru(0001)", "note": "None up to 923 K in RPBE. Perhaps lower in rev-vdW-DF2, r²SCAN+rVV10 and optB88-vdW. The precursor's carbon has no sink in the model's main runs, so any that stays shuts the face, and limits the growth by assumption. A lack of deposition by the precursor alone, or a window's upper end, is therefore no sign that it's stable. In the other limit, if its carbon can also become graphite with no barrier, which may be too easy, the precursor alone first goes on depositing at 250 °C in rev-vdW-DF2. Only bare C atoms and chains become graphite, so any other fragments can jam the face, and delay that by over 100 K.", "rev-vdW-DF2": 323.0, "r²SCAN+rVV10": 323.0, "optB88-vdW": 323.0}, {"member": "Ru(10-11)", "note": "None up to 923 K in RPBE. Perhaps lower in rev-vdW-DF2, r²SCAN+rVV10 and optB88-vdW. The precursor's carbon has no sink in the model's main runs, so any that stays shuts the face, and limits the growth by assumption. A lack of deposition by the precursor alone, or a window's upper end, is therefore no sign that it's stable. In the other limit, if its carbon can also become graphite with no barrier, which may be too easy, the precursor alone first goes on depositing at 325 °C in rev-vdW-DF2. Only bare C atoms and chains become graphite, so any other fragments can jam the face, and delay that by over 100 K.", "rev-vdW-DF2": 323.0, "r²SCAN+rVV10": 323.0, "optB88-vdW": 323.0}, {"member": "Ru(10-15)", "note": "Perhaps lower in rev-vdW-DF2, r²SCAN+rVV10 and optB88-vdW. In the model all sites are alike, and each fragment and top has the best place that was found, so on this face every site can act as the step's edge, and the terraces have no paths of their own. As the precursor lands, a ligand already lets go of much of its hold on the metal, so its binding includes that, and its first barriers aren't those of the whole molecule. Whether a search finds such a form is partly chance, and can make similar precursors' binding differ by over 2 eV. The precursor's carbon has no sink in the model's main runs, so any that stays shuts the face, and limits the growth by assumption. A lack of deposition by the precursor alone, or a window's upper end, is therefore no sign that it's stable. In the other limit, if its carbon can also become graphite with no barrier, which may be too easy, the precursor alone first goes on depositing at 300 °C in rev-vdW-DF2. Only bare C atoms and chains become graphite, so any other fragments can jam the face, and delay that by over 100 K.", "rev-vdW-DF2": 323.0, "r²SCAN+rVV10": 323.0, "optB88-vdW": 323.0, "RPBE": 548.0}], "agreement": {"margin": 25.0, "all methods but RPBE": {"on_each_member's_sign": {"agree": 3, "disagree": 0}, "on_each_pair's_order": {"agree": 0, "disagree": 0, "too_close_to_tell": 3}}, "all methods": {"on_each_member's_sign": {"agree": 3, "disagree": 0}, "on_each_pair's_order": {"agree": 0, "disagree": 0, "too_close_to_tell": 3}}, "r²SCAN+rVV10 against rev-vdW-DF2": {"on_each_member's_sign": {"agree": 3, "disagree": 0}, "on_each_pair's_order": {"agree": 0, "disagree": 0, "too_close_to_tell": 3}, "mean_difference": 0.0, "mean_absolute_difference_as_percent_of_the_mean_size": 0.0, "mean_absolute_difference_in_changes_between_members_as_percent_of_their_mean_size": null}, "optB88-vdW against rev-vdW-DF2": {"on_each_member's_sign": {"agree": 3, "disagree": 0}, "on_each_pair's_order": {"agree": 0, "disagree": 0, "too_close_to_tell": 3}, "mean_difference": 0.0, "mean_absolute_difference_as_percent_of_the_mean_size": 0.0, "mean_absolute_difference_in_changes_between_members_as_percent_of_their_mean_size": null}}}, {"quantity": "the lowest temperature at which the precursor by itself goes on depositing if its carbon can also become graphite with no barrier, in K", "methods_and_checks": ["Our own mean-field simulations of thermal ALD on one face of the film, every 25 °C from 50 to 650 °C, with rate constants from plane-wave DFT: rev-vdW-DF2's structures and vibrations, and each functional's single points. Doses are 10 Pa of the precursor for 2 s and 100 Pa of each co-reactant for 10 s. optB88-vdW is close kin to rev-vdW-DF2, and RPBE has no dispersion, which can give a molecule a false barrier to landing. The model has only the film's own surface and buries free carbon only where a quantity says so, so it can miss the decomposition that ends a real window. It assumes that by-products never return, so that an uphill cycle can run, that a dose of Si or B limits itself, and that just one layer of a compound film can react in a cycle, and mixes freely. It also assumes that H and a co-reactant's own species don't crowd the precursor's, though in DFT's layers they do. Many windows rest on that, so a note gives rev-vdW-DF2's value with shared crowding where it differs. Each cycle has its own list of steps, whose choice can change a carbon-bearing precursor's growth hundreds of times, and decide whether there is any. A full layer can jam, since a step's products need their whole size in it, which can give a false lack of growth. Growth can be very sensitive to those sizes: making one residue 7% smaller cut one cycle's a hundredfold, and giving fragments that differ only in H their own sizes, in place of one, moved some onsets by over 200 K, in several functionals alike. Growth counts as the film's where it's near its composition, the precursor doesn't go on depositing with its residues, and no one foreign solid stays favoured, with over one atom a nm² of its foreign elements on the face, through all the doses (in unlimited growth, the precursor's) of the last cycle, or of most of the last ones where they swing. One usually is after some dose, so a real film may be impure. Growth doesn't count as self-limited where a longer dose of the precursor, or of a co-reactant with Al or Zn, was found to raise the deposit steeply, to several layers. All four functionals put every checked deposition from a halide, a carbonyl or RuO4 too far uphill, by about half of its enthalpy's mean size, so a lack of growth, or etching, may be false even where they agree. This model missed our pass mark against published processes (70% of each outcome right, and temperatures within 50 K, better than guessing their median and 75% in order). So did an earlier version, whose cases guided its changes. It ran at its own doses, on flat faces, and is fitted to no case, but wasn't built blind to any. Growth counted, self-limited or not, at any temperature that the paper tried, unless one foreign solid stayed favoured. The figures are rev-vdW-DF2's. Its new cases are too few for a pass. Of 6 processes that grew the metal, it grew it in 3, but all of those are just old cases with one more dose. In 6 that grew an oxide or a nitride, it grew no metal, but nothing else either. For 7 precursors, its temperatures of decomposition were a mean 219 K from the published ones (42% of the absolute temperature; +162 K with its sign), or 120 K (23%; +40 K) if their carbon can become graphite, against 85 K for guessing their median. Many of the published ones are only upper bounds, and one is disputed. On the old cases, which are no test of the changes, it grew the metal in 19 of the 24 that did (RPBE in 4, and rev-vdW-DF2 in 2 if every adsorbate crowds every other), and wrongly in 3 of the 11 that didn't. It was off by 78 K (16%; +58 K) in 18 lowest reported temperatures of growth, against 47 K for guessing, and by 267 K (50%; +255 K) in 8 of decomposition, or 126 K (24%; +37 K) with graphite, against 86 K. Temperatures outside 50 to 650 °C count as those ends, and without graphite 9 of the 15 precursors didn't decompose below 650 °C. Most of the processes that grew the metal burn the ligands of Ru, Rh or Ir, and none confirms the model's growth from a chloride, or of a silicide or an aluminide. The model also missed our pass mark on published processes for Co, Cu, Ni, Pt, W and four nitrides, with no silicide or aluminide among them. They were listed beforehand, but the model was then changed after runs on closely related cycles, and a few weren't calculated. In rev-vdW-DF2 it grew the metal in 13 of 15 that did (7 if every adsorbate crowds every other, and 4 in RPBE), though two of those were only a Cu precursor's own decomposition. The count stayed at 13 until more of nitrogen's steps were added, which made it 14, but that came after these results had been seen, so the gain is no test. It grew the metal in just 2 of 12 more that had been set aside as poorer tests. It grew a conducting nitride in 2 of 10 that did, and only from 450 °C. Of 28 that gave an oxide, another nitride or nothing, it wrongly grew the conductor in 11 (4 with that crowding), and nothing in 14. With O₂ or O₃ as the only co-reactant, all 12 processes of Co, Cu, Ni and W really gave oxides, but it gave the metal in 7. It was off by a mean 122 K (23% of the absolute temperature; +89 K with its sign) in 11 lowest reported temperatures of growth, most of all on the nitrides, against 79 K for guessing their median. In 11 temperatures of decomposition, many only bounds and none on Cu or Ni, it was off by 264 K (51%; +264 K), or 135 K (26%; +84 K) with graphite, against 66 K. Those figures count as 650 °C the 2 that didn't grow below that, and the 7 that didn't decompose (1 with graphite)."], "members": [{"member": "Ru(0001)", "note": "No temperature can be given in RPBE. With shared crowding, 548 K. The precursor's carbon has no sink in the model's main runs, so any that stays shuts the face, and limits the growth by assumption. A lack of deposition by the precursor alone, or a window's upper end, is therefore no sign that it's stable. In the other limit, if its carbon can also become graphite with no barrier, which may be too easy, the precursor alone first goes on depositing at 250 °C in rev-vdW-DF2. Only bare C atoms and chains become graphite, so any other fragments can jam the face, and delay that by over 100 K.", "rev-vdW-DF2": 523.0, "r²SCAN+rVV10": 523.0, "optB88-vdW": 523.0}, {"member": "Ru(10-11)", "note": "No temperature can be given in RPBE. The precursor's carbon has no sink in the model's main runs, so any that stays shuts the face, and limits the growth by assumption. A lack of deposition by the precursor alone, or a window's upper end, is therefore no sign that it's stable. In the other limit, if its carbon can also become graphite with no barrier, which may be too easy, the precursor alone first goes on depositing at 325 °C in rev-vdW-DF2. Only bare C atoms and chains become graphite, so any other fragments can jam the face, and delay that by over 100 K.", "rev-vdW-DF2": 598.0, "r²SCAN+rVV10": 623.0, "optB88-vdW": 573.0}, {"member": "Ru(10-15)", "note": "In the model all sites are alike, and each fragment and top has the best place that was found, so on this face every site can act as the step's edge, and the terraces have no paths of their own. As the precursor lands, a ligand already lets go of much of its hold on the metal, so its binding includes that, and its first barriers aren't those of the whole molecule. Whether a search finds such a form is partly chance, and can make similar precursors' binding differ by over 2 eV. The precursor's carbon has no sink in the model's main runs, so any that stays shuts the face, and limits the growth by assumption. A lack of deposition by the precursor alone, or a window's upper end, is therefore no sign that it's stable. In the other limit, if its carbon can also become graphite with no barrier, which may be too easy, the precursor alone first goes on depositing at 300 °C in rev-vdW-DF2. Only bare C atoms and chains become graphite, so any other fragments can jam the face, and delay that by over 100 K.", "rev-vdW-DF2": 573.0, "r²SCAN+rVV10": 623.0, "optB88-vdW": 573.0, "RPBE": 773.0}], "agreement": {"margin": 25.0, "all methods but RPBE": {"on_each_member's_sign": {"agree": 3, "disagree": 0}, "on_each_pair's_order": {"agree": 2, "disagree": 0, "too_close_to_tell": 1}}, "all methods": {"on_each_member's_sign": {"agree": 3, "disagree": 0}, "on_each_pair's_order": {"agree": 2, "disagree": 0, "too_close_to_tell": 1}}, "r²SCAN+rVV10 against rev-vdW-DF2": {"on_each_member's_sign": {"agree": 3, "disagree": 0}, "on_each_pair's_order": {"agree": 2, "disagree": 0, "too_close_to_tell": 1}, "mean_difference": 25.0, "mean_absolute_difference_as_percent_of_the_mean_size": 4.4, "mean_absolute_difference_in_changes_between_members_as_percent_of_their_mean_size": 66.7}, "optB88-vdW against rev-vdW-DF2": {"on_each_member's_sign": {"agree": 3, "disagree": 0}, "on_each_pair's_order": {"agree": 2, "disagree": 0, "too_close_to_tell": 1}, "mean_difference": -8.33, "mean_absolute_difference_as_percent_of_the_mean_size": 1.5, "mean_absolute_difference_in_changes_between_members_as_percent_of_their_mean_size": 33.3}}}, {"quantity": "the width of the film's window of self-limited growth up to 400 °C, in K (25 for each temperature in it)", "methods_and_checks": ["Our own mean-field simulations of thermal ALD on one face of the film, every 25 °C from 50 to 650 °C, with rate constants from plane-wave DFT: rev-vdW-DF2's structures and vibrations, and each functional's single points. Doses are 10 Pa of the precursor for 2 s and 100 Pa of each co-reactant for 10 s. optB88-vdW is close kin to rev-vdW-DF2, and RPBE has no dispersion, which can give a molecule a false barrier to landing. The model has only the film's own surface and buries free carbon only where a quantity says so, so it can miss the decomposition that ends a real window. It assumes that by-products never return, so that an uphill cycle can run, that a dose of Si or B limits itself, and that just one layer of a compound film can react in a cycle, and mixes freely. It also assumes that H and a co-reactant's own species don't crowd the precursor's, though in DFT's layers they do. Many windows rest on that, so a note gives rev-vdW-DF2's value with shared crowding where it differs. Each cycle has its own list of steps, whose choice can change a carbon-bearing precursor's growth hundreds of times, and decide whether there is any. A full layer can jam, since a step's products need their whole size in it, which can give a false lack of growth. Growth can be very sensitive to those sizes: making one residue 7% smaller cut one cycle's a hundredfold, and giving fragments that differ only in H their own sizes, in place of one, moved some onsets by over 200 K, in several functionals alike. Growth counts as the film's where it's near its composition, the precursor doesn't go on depositing with its residues, and no one foreign solid stays favoured, with over one atom a nm² of its foreign elements on the face, through all the doses (in unlimited growth, the precursor's) of the last cycle, or of most of the last ones where they swing. One usually is after some dose, so a real film may be impure. Growth doesn't count as self-limited where a longer dose of the precursor, or of a co-reactant with Al or Zn, was found to raise the deposit steeply, to several layers. All four functionals put every checked deposition from a halide, a carbonyl or RuO4 too far uphill, by about half of its enthalpy's mean size, so a lack of growth, or etching, may be false even where they agree. This model missed our pass mark against published processes (70% of each outcome right, and temperatures within 50 K, better than guessing their median and 75% in order). So did an earlier version, whose cases guided its changes. It ran at its own doses, on flat faces, and is fitted to no case, but wasn't built blind to any. Growth counted, self-limited or not, at any temperature that the paper tried, unless one foreign solid stayed favoured. The figures are rev-vdW-DF2's. Its new cases are too few for a pass. Of 6 processes that grew the metal, it grew it in 3, but all of those are just old cases with one more dose. In 6 that grew an oxide or a nitride, it grew no metal, but nothing else either. For 7 precursors, its temperatures of decomposition were a mean 219 K from the published ones (42% of the absolute temperature; +162 K with its sign), or 120 K (23%; +40 K) if their carbon can become graphite, against 85 K for guessing their median. Many of the published ones are only upper bounds, and one is disputed. On the old cases, which are no test of the changes, it grew the metal in 19 of the 24 that did (RPBE in 4, and rev-vdW-DF2 in 2 if every adsorbate crowds every other), and wrongly in 3 of the 11 that didn't. It was off by 78 K (16%; +58 K) in 18 lowest reported temperatures of growth, against 47 K for guessing, and by 267 K (50%; +255 K) in 8 of decomposition, or 126 K (24%; +37 K) with graphite, against 86 K. Temperatures outside 50 to 650 °C count as those ends, and without graphite 9 of the 15 precursors didn't decompose below 650 °C. Most of the processes that grew the metal burn the ligands of Ru, Rh or Ir, and none confirms the model's growth from a chloride, or of a silicide or an aluminide. The model also missed our pass mark on published processes for Co, Cu, Ni, Pt, W and four nitrides, with no silicide or aluminide among them. They were listed beforehand, but the model was then changed after runs on closely related cycles, and a few weren't calculated. In rev-vdW-DF2 it grew the metal in 13 of 15 that did (7 if every adsorbate crowds every other, and 4 in RPBE), though two of those were only a Cu precursor's own decomposition. The count stayed at 13 until more of nitrogen's steps were added, which made it 14, but that came after these results had been seen, so the gain is no test. It grew the metal in just 2 of 12 more that had been set aside as poorer tests. It grew a conducting nitride in 2 of 10 that did, and only from 450 °C. Of 28 that gave an oxide, another nitride or nothing, it wrongly grew the conductor in 11 (4 with that crowding), and nothing in 14. With O₂ or O₃ as the only co-reactant, all 12 processes of Co, Cu, Ni and W really gave oxides, but it gave the metal in 7. It was off by a mean 122 K (23% of the absolute temperature; +89 K with its sign) in 11 lowest reported temperatures of growth, most of all on the nitrides, against 79 K for guessing their median. In 11 temperatures of decomposition, many only bounds and none on Cu or Ni, it was off by 264 K (51%; +264 K), or 135 K (26%; +84 K) with graphite, against 66 K. Those figures count as 650 °C the 2 that didn't grow below that, and the 7 that didn't decompose (1 with graphite)."], "members": [{"member": "Ru(0001)", "note": "With shared crowding, 0 K. The precursor's own deposition leaves 0 K of rev-vdW-DF2's window if its carbon can also become graphite with no barrier. At 375 °C rev-vdW-DF2 favours solid C after Ru(EtCp)2, by 0.64 eV an atom; and RuO2 after H2O, by 0.20 eV an atom. The model keeps such atoms on top, for another dose to remove, so a real film may be less pure, or that solid. The precursor's carbon has no sink in the model's main runs, so any that stays shuts the face, and limits the growth by assumption. A lack of deposition by the precursor alone, or a window's upper end, is therefore no sign that it's stable. In the other limit, if its carbon can also become graphite with no barrier, which may be too easy, the precursor alone first goes on depositing at 250 °C in rev-vdW-DF2. Only bare C atoms and chains become graphite, so any other fragments can jam the face, and delay that by over 100 K. At 300 °C in r²SCAN+rVV10 the cycles don't settle, but swing, and their mean is given. Such swings need the model's uniform layer, and may not be real.", "rev-vdW-DF2": 100.0, "r²SCAN+rVV10": 75.0, "optB88-vdW": 100.0, "RPBE": 0.0}, {"member": "Ru(10-11)", "note": "With shared crowding, 0 K. The precursor's own deposition leaves 75 K of rev-vdW-DF2's window if its carbon can also become graphite with no barrier. At 325 °C rev-vdW-DF2 favours solid C after Ru(EtCp)2, by 0.44 eV an atom; and RuO2 after H2O, by 0.05 eV an atom. The model keeps such atoms on top, for another dose to remove, so a real film may be less pure, or that solid. The precursor's carbon has no sink in the model's main runs, so any that stays shuts the face, and limits the growth by assumption. A lack of deposition by the precursor alone, or a window's upper end, is therefore no sign that it's stable. In the other limit, if its carbon can also become graphite with no barrier, which may be too easy, the precursor alone first goes on depositing at 325 °C in rev-vdW-DF2. Only bare C atoms and chains become graphite, so any other fragments can jam the face, and delay that by over 100 K. At 275 °C in rev-vdW-DF2 the cycles don't settle, but swing, and their mean is given. Such swings need the model's uniform layer, and may not be real.", "rev-vdW-DF2": 175.0, "r²SCAN+rVV10": 125.0, "optB88-vdW": 200.0, "RPBE": 0.0}, {"member": "Ru(10-15)", "note": "With shared crowding, 0 K. The precursor's own deposition leaves 75 K of rev-vdW-DF2's window if its carbon can also become graphite with no barrier. At 325 °C rev-vdW-DF2 favours solid RuO2 after H2O, by 0.15 eV an atom. The model keeps such atoms on top, for another dose to remove, so a real film may be less pure, or that solid. In the model all sites are alike, and each fragment and top has the best place that was found, so on this face every site can act as the step's edge, and the terraces have no paths of their own. As the precursor lands, a ligand already lets go of much of its hold on the metal, so its binding includes that, and its first barriers aren't those of the whole molecule. Whether a search finds such a form is partly chance, and can make similar precursors' binding differ by over 2 eV. The precursor's carbon has no sink in the model's main runs, so any that stays shuts the face, and limits the growth by assumption. A lack of deposition by the precursor alone, or a window's upper end, is therefore no sign that it's stable. In the other limit, if its carbon can also become graphite with no barrier, which may be too easy, the precursor alone first goes on depositing at 300 °C in rev-vdW-DF2. Only bare C atoms and chains become graphite, so any other fragments can jam the face, and delay that by over 100 K.", "rev-vdW-DF2": 200.0, "r²SCAN+rVV10": 150.0, "optB88-vdW": 200.0, "RPBE": 25.0}], "agreement": {"margin": 25.0, "all methods but RPBE": {"on_each_member's_sign": {"agree": 3, "disagree": 0}, "on_each_pair's_order": {"agree": 2, "disagree": 0, "too_close_to_tell": 1}}, "all methods": {"on_each_member's_sign": {"agree": 0, "disagree": 0, "too_close_to_tell": 3}, "on_each_pair's_order": {"agree": 0, "disagree": 0, "too_close_to_tell": 3}}, "r²SCAN+rVV10 against rev-vdW-DF2": {"on_each_member's_sign": {"agree": 3, "disagree": 0}, "on_each_pair's_order": {"agree": 2, "disagree": 0, "too_close_to_tell": 1}, "mean_difference": -41.7, "mean_absolute_difference_as_percent_of_the_mean_size": 26.3, "mean_absolute_difference_in_changes_between_members_as_percent_of_their_mean_size": 25.0}, "optB88-vdW against rev-vdW-DF2": {"on_each_member's_sign": {"agree": 3, "disagree": 0}, "on_each_pair's_order": {"agree": 2, "disagree": 0, "too_close_to_tell": 1}, "mean_difference": 8.33, "mean_absolute_difference_as_percent_of_the_mean_size": 5.3, "mean_absolute_difference_in_changes_between_members_as_percent_of_their_mean_size": 25.0}, "RPBE against rev-vdW-DF2": {"on_each_member's_sign": {"agree": 0, "disagree": 0, "too_close_to_tell": 3}, "on_each_pair's_order": {"agree": 0, "disagree": 0, "too_close_to_tell": 3}, "mean_difference": -150.0, "mean_absolute_difference_as_percent_of_the_mean_size": 94.7, "mean_absolute_difference_in_changes_between_members_as_percent_of_their_mean_size": 75.0}}}]}